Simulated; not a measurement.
{"series": "Reactions at a model of a silanol beside a fluoride (silica, as SiF(OH)(OSiH3)2), at its H–OSiF(OSiH3)2: addition", "what_changes": "the molecule", "about": "These values are gathered from the members' own records, and the series may have further members that aren't given here. A pair of members is compared in the methods that have both. The methods disagree on it if two put it in opposite orders, each by more than any stated margin, and it's otherwise too close to tell if one is within that margin. Signs are counted likewise. A percentage is null where the mean size is within the margin. Agreement between methods doesn't show that they're right.", "quantities": [{"quantity": "the reaction's enthalpy at 298 K, in kJ/mol", "methods_and_checks": ["Single points in def2-TZVPD in PySCF, on ωB97X-D3(BJ) structures (or in a few cases ωB97X-V's) that the learned potential OrbMol-v2 proposed, with harmonic thermal terms. Each is one reaction of free molecules in the gas, which was listed by rule, and the pair may react faster in another way. Against measurements on small molecules, ωB97M-V missed three of our five marks. Its reaction enthalpies are off by 7 kJ/mol on average (8%) in 27 cases with no transition metal, which passed, and by 20 (24%) in 14 with one, which missed. Its 16 rates of abstraction are off threefold on average, which passed. Its 12 other rates are off twentyfold, and their changes between like cases by 106%, which missed. The worst are its only two of transition metals: Ti(NMe2)4 with NH3 is ten million times too slow, for no known reason, and Fe(CO)4 with H2, which changes spin, 20,000 times too fast. Its 20 activation energies are off by 7 kJ/mol (42%), which missed. In that order CCSD(T), which lacks that Ti case, is off by 6%, 16%, elevenfold, eightfold and 21%. Four more cases have no calculated rate. Nearly all the rates are of silanes and germanes, and none is of Mo, W, Ru, Rh or Ir, nor of an exchange between centres, a silylation, an addition to an oxo or a transfer of O. The second reactant is a small molecule that stands for one site of a surface, and its other groups only cap the bonds that would go on into the solid. It's free in the gas, so it lacks the solid's stiffness, crowding and neighbouring sites, and a cap that bends round and binds can set a value or a trend. Each molecule is taken as a monomer, though some dimerise, as many of Al's do. No site's model was checked against a measurement on a surface. So a small difference between two sites may be chance."], "members": [{"member": "MoO2Br2 + SiF(OH)(OSiH3)2 → MoO(OSiF(OSiH3)2)(OH)Br2", "ωB97M-V": -21.5, "PW6B95-D3(BJ)": -30.5, "PBE0-D3(BJ)": -24.8, "r²SCAN-D4": -25.6}, {"member": "MoOCl4 + SiF(OH)(OSiH3)2 → Mo(OSiF(OSiH3)2)(OH)Cl4", "ωB97M-V": 34.4, "PW6B95-D3(BJ)": 14.9, "PBE0-D3(BJ)": 20.2, "r²SCAN-D4": 8.4}, {"member": "MoOF4 + SiF(OH)(OSiH3)2 → Mo(OSiF(OSiH3)2)(OH)F4", "ωB97M-V": 23.7, "PW6B95-D3(BJ)": 11.4, "PBE0-D3(BJ)": 16.3, "r²SCAN-D4": -0.6}, {"member": "RuO4 + SiF(OH)(OSiH3)2 → RuO3(OSiF(OSiH3)2)(OH)", "note": "Its own record has doubts.", "ωB97M-V": 100.4, "PW6B95-D3(BJ)": 96.6, "PBE0-D3(BJ)": 99.5, "r²SCAN-D4": 86.5}], "agreement": {"margin": 4.0, "all methods": {"on_each_member's_sign": {"agree": 3, "disagree": 0, "too_close_to_tell": 1}, "on_each_pair's_order": {"agree": 5, "disagree": 0, "too_close_to_tell": 1}}, "PW6B95-D3(BJ) against ωB97M-V": {"on_each_member's_sign": {"agree": 4, "disagree": 0}, "on_each_pair's_order": {"agree": 5, "disagree": 0, "too_close_to_tell": 1}, "mean_difference": -11.2, "mean_absolute_difference_as_percent_of_the_mean_size": 24.8, "mean_absolute_difference_in_changes_between_members_as_percent_of_their_mean_size": 13.4}, "PBE0-D3(BJ) against ωB97M-V": {"on_each_member's_sign": {"agree": 4, "disagree": 0}, "on_each_pair's_order": {"agree": 5, "disagree": 0, "too_close_to_tell": 1}, "mean_difference": -6.45, "mean_absolute_difference_as_percent_of_the_mean_size": 14.3, "mean_absolute_difference_in_changes_between_members_as_percent_of_their_mean_size": 11.7}, "r²SCAN-D4 against ωB97M-V": {"on_each_member's_sign": {"agree": 3, "disagree": 0, "too_close_to_tell": 1}, "on_each_pair's_order": {"agree": 6, "disagree": 0}, "mean_difference": -17.1, "mean_absolute_difference_as_percent_of_the_mean_size": 37.9, "mean_absolute_difference_in_changes_between_members_as_percent_of_their_mean_size": 20.2}}}, {"quantity": "the enthalpy of the fastest path's highest saddle over the free reactants at 298 K, in kJ/mol", "methods_and_checks": ["Single points in def2-TZVPD in PySCF, on ωB97X-D3(BJ) structures (or in a few cases ωB97X-V's) that the learned potential OrbMol-v2 proposed, with harmonic thermal terms. Each is one reaction of free molecules in the gas, which was listed by rule, and the pair may react faster in another way. Against measurements on small molecules, ωB97M-V missed three of our five marks. Its reaction enthalpies are off by 7 kJ/mol on average (8%) in 27 cases with no transition metal, which passed, and by 20 (24%) in 14 with one, which missed. Its 16 rates of abstraction are off threefold on average, which passed. Its 12 other rates are off twentyfold, and their changes between like cases by 106%, which missed. The worst are its only two of transition metals: Ti(NMe2)4 with NH3 is ten million times too slow, for no known reason, and Fe(CO)4 with H2, which changes spin, 20,000 times too fast. Its 20 activation energies are off by 7 kJ/mol (42%), which missed. In that order CCSD(T), which lacks that Ti case, is off by 6%, 16%, elevenfold, eightfold and 21%. Four more cases have no calculated rate. Nearly all the rates are of silanes and germanes, and none is of Mo, W, Ru, Rh or Ir, nor of an exchange between centres, a silylation, an addition to an oxo or a transfer of O. The second reactant is a small molecule that stands for one site of a surface, and its other groups only cap the bonds that would go on into the solid. It's free in the gas, so it lacks the solid's stiffness, crowding and neighbouring sites, and a cap that bends round and binds can set a value or a trend. Each molecule is taken as a monomer, though some dimerise, as many of Al's do. No site's model was checked against a measurement on a surface. So a small difference between two sites may be chance."], "members": [{"member": "MoO2Br2 + SiF(OH)(OSiH3)2 → MoO(OSiF(OSiH3)2)(OH)Br2", "ωB97M-V": 62.3, "PW6B95-D3(BJ)": 50.0, "PBE0-D3(BJ)": 51.7, "r²SCAN-D4": 47.6}, {"member": "MoOCl4 + SiF(OH)(OSiH3)2 → Mo(OSiF(OSiH3)2)(OH)Cl4", "ωB97M-V": 98.5, "PW6B95-D3(BJ)": 81.7, "PBE0-D3(BJ)": 81.3, "r²SCAN-D4": 67.9}, {"member": "MoOF4 + SiF(OH)(OSiH3)2 → Mo(OSiF(OSiH3)2)(OH)F4", "ωB97M-V": 86.9, "PW6B95-D3(BJ)": 79.4, "PBE0-D3(BJ)": 79.5, "r²SCAN-D4": 59.8}, {"member": "RuO4 + SiF(OH)(OSiH3)2 → RuO3(OSiF(OSiH3)2)(OH)", "note": "Its own record has doubts.", "ωB97M-V": 116.0, "PW6B95-D3(BJ)": 114.6, "PBE0-D3(BJ)": 109.5, "r²SCAN-D4": 95.3}], "agreement": {"margin": 4.0, "all methods": {"on_each_member's_sign": {"agree": 4, "disagree": 0}, "on_each_pair's_order": {"agree": 5, "disagree": 0, "too_close_to_tell": 1}}, "PW6B95-D3(BJ) against ωB97M-V": {"on_each_member's_sign": {"agree": 4, "disagree": 0}, "on_each_pair's_order": {"agree": 5, "disagree": 0, "too_close_to_tell": 1}, "mean_difference": -9.5, "mean_absolute_difference_as_percent_of_the_mean_size": 10.4, "mean_absolute_difference_in_changes_between_members_as_percent_of_their_mean_size": 29.5}, "PBE0-D3(BJ) against ωB97M-V": {"on_each_member's_sign": {"agree": 4, "disagree": 0}, "on_each_pair's_order": {"agree": 5, "disagree": 0, "too_close_to_tell": 1}, "mean_difference": -10.4, "mean_absolute_difference_as_percent_of_the_mean_size": 11.5, "mean_absolute_difference_in_changes_between_members_as_percent_of_their_mean_size": 20.4}, "r²SCAN-D4 against ωB97M-V": {"on_each_member's_sign": {"agree": 4, "disagree": 0}, "on_each_pair's_order": {"agree": 6, "disagree": 0}, "mean_difference": -23.3, "mean_absolute_difference_as_percent_of_the_mean_size": 25.6, "mean_absolute_difference_in_changes_between_members_as_percent_of_their_mean_size": 31.3}}}]}